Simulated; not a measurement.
{"formula": "Cs3KPo2O6", "space_group": "P-3m1", "property": "orbital make-up of the electronic states", "method": {"name": "r²SCAN+rVV10, with Löwdin's projections of the states", "program": "our DFT code", "known_error": "In our tests on 61 crystals, our DFT code and VASP agreed within 0.05 eV on a centre and 1 point on a share nine times in ten, but another choice of orbitals often changes a share by 10 to 60% of itself, and typically moves a centre by 0.1 eV, or by 0.3 for an early metal's d and 0.7 for a metal's p."}, "notes": ["Our DFT code projects the states on free atoms' orbitals, made orthogonal by Löwdin's method, and our own script averages over energy, so counts and shares are approximate.", "A shell's centre is the mean energy of the middle 80% of its filled states, over all its element's atoms, and its marks are the means around their 10% and 90% points. Its count includes its share of the bonds, so a formally empty shell has one too.", "What a shell has below the lowest energy that is counted, as in the 2s bands of N, O and F, is left out, so its count can be short.", "Energies are from the valence-band top, and states are counted down to −12 eV, or −17 for Cs 5p and K 3p. A shell may have gaps between its marks, so its centre is a mean and needn't be a level. Weight in a distant band can pull a mark far out, and the centre too.", "The shares of the highest filled and the lowest empty state are means over any states that are degenerate with them. Those within 0.3 eV can differ, since a flatter band nearby can outweigh that state.", "The rest of the states lies in shells that aren't named, such as most elements' outer s, or in no orbital, as between the atoms. Most metals' empty p shells aren't projected on, so their neighbours' counts and shares take in part of that weight.", "The empty d shell of Cs isn't projected on, so the other atoms' shares take in part of that weight.", "These states are calculated without spin–orbit coupling, which would split Cs 5p and Po 6p.", "The remaining notes are on the crystal's structure and ground state.", "Nearly all the compounds of Po from which the hull is built are copies of like elements' compounds, so a missing competing phase is likelier than usual."], "caution": "The crystal's structure or ground state is in some doubt; see the notes after the results.", "values": {"filled_shells": {"Cs 5p": {"electrons_per_atom": 5.9, "centre_eV": -6.54, "lower_mark_eV": -6.8, "upper_mark_eV": -5.9}, "K 3p": {"electrons_per_atom": 6.0, "centre_eV": -11.11, "lower_mark_eV": -11.2, "upper_mark_eV": -10.7}, "Po 6p": {"electrons_per_atom": 2.1, "centre_eV": -2.97, "lower_mark_eV": -5.4, "upper_mark_eV": -2.1}, "O 2p": {"electrons_per_atom": 5.1, "centre_eV": -1.05, "lower_mark_eV": -3.3, "upper_mark_eV": -0.2}}, "shares_within_0.3_eV_of_the_valence_band_top_percent": {"O 2p": 91, "Po 6p": 2, "the rest": 7}, "shares_within_0.3_eV_of_the_conduction_band_bottom_percent": {"Po 6p": 40, "O 2p": 27, "the rest": 32}, "shares_of_the_highest_filled_state_percent": {"O 2p": 87, "Po 6p": 4, "the rest": 9}, "shares_of_the_lowest_empty_state_percent": {"Po 6p": 35, "O 2p": 26, "the rest": 39}}, "structure": {"cell": {"a": 6.632, "c": 7.8}, "sites": [["Cs", "1a", 0, 0, 0], ["Cs", "2d", "1/3", "2/3", 0.3683], ["K", "1b", 0, 0, 0.5], ["Po", "2d", "1/3", "2/3", 0.8376], ["O", "6i", 0.183, 0.817, 0.7178]], "relaxed_in": "r²SCAN+rVV10", "starting_structure": "a guess, made by putting other elements into another crystal's structure, with its cell estimated from like compounds, by learned potentials and a fit to DFT's volumes"}, "ground_state": {"method": "r²SCAN+rVV10", "program": "our DFT code", "energy_above_hull_meV_per_atom": 22, "magnetic_order": "none"}, "repeats": [{"of": "the analysis of the shells", "report": ["Our own script projected VASP's r²SCAN+rVV10 states of our DFT code's structure on free atoms' orbitals, made orthogonal by Löwdin's method, so counts and shares are approximate.", "Filled states per atom, of the shells that this analysis covers, with their centre, and in brackets their mean energies around the 10% and the 90% mark: Cs 5p, 5.9 electrons at −6.53 eV (−6.82 to −5.94); K 3p, 6.0 electrons at −11.14 eV (−11.25 to −10.74); Po 6p, 2.1 electrons at −2.98 eV (−5.37 to −2.13); O 2p, 5.0 electrons at −1.06 eV (−3.37 to −0.16).", "Energies are from the valence-band top, and states are counted down to −12 eV, or −17 for Cs 5p and K 3p. A shell may have gaps between its marks, and a little weight in a distant band can pull either one far out.", "The highest energy at which Cs 5p holds most of the states is −6.10 eV, and the next band begins 2.65 eV above that. The highest energy at which K 3p holds most of the states is −11.00 eV, and the next band begins 0.65 eV above that."]}, {"of": "the analysis of the band edges", "report": ["Our own script projected VASP's r²SCAN+rVV10 states of our DFT code's structure on free atoms' orbitals, made orthogonal by Löwdin's method, so counts and shares are approximate.", "States within 0.3 eV of the valence-band top: 90% O 2p, 2% Po 6p and 8% in other orbitals. The highest filled state itself is 86% O 2p, 4% Po 6p and 10% in other orbitals.", "States within 0.3 eV of the conduction-band bottom: 40% Po 6p, 26% O 2p and 34% in other orbitals. The lowest empty state itself is 35% Po 6p, 25% O 2p and 41% in other orbitals.", "The analysis covers only Po 6p and O 2p, so any other shell, such as the s of Cs and K, counts among the other orbitals, however large its part."]}], "notes_on_the_results": {"notes": ["The highest energy at which Cs 5p holds most of the states is −6.10 eV, and the next band begins 2.65 eV above that. The highest energy at which K 3p holds most of the states is −11.00 eV, and the next band begins 0.70 eV above that.", "The remaining notes are on the crystal's structure and ground state.", "Spin–orbit coupling narrows the gap in r²SCAN+rVV10 little, if at all. In our tests on such compounds of Pb, Bi or Po, that gap was typically 20 to 30% narrower than HSE06's, which may itself be too wide."]}, "run_times": {"this_property": ["Our DFT code, r²SCAN+rVV10 single point with density of states (12 atoms, 100 k-points, 700-point k-mesh for the density of states): 16 s on 16 vCPUs (Intel Xeon)."]}}